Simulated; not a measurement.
{"material": "amorphous Si₈₃Y₁₁Al₆ oxide", "family": "silicate, aluminate and oxynitride glasses", "design": {"Al": 6, "Mg": 0, "Sr": 0, "La": 0, "Y": 11, "Sc": 0, "Ta": 0, "Ti": 0, "nitrogen": 0}, "nominal_atomic_percent": {"Si": 28.47, "Y": 3.77, "Al": 2.06, "O": 65.69}, "method": "One small cell of this glass, which a learned potential quenched from the melt. r²SCAN in the DFT code relaxed the atoms without spin, in a cell whose volume the potential had set, and HSE06 was run on the result. A gap lies between a cell's highest filled and lowest empty levels at Γ, so tail and defect states count. The formation energy is from the elements' crystals and O₂ and N₂ molecules, with no correction. The quench is many orders of magnitude faster than any real melt's, and the glass has no hydrogen or pores, so a deposited film may be denser or lighter. This composition may crystallise or unmix when it is really melted.", "check_against_measurements": "None of these values has been checked against measurements.", "atoms_in_the_cell": {"Al": 3, "O": 53, "Si": 22, "Y": 3}, "shows_crystalline_order": false, "formation_energy_ev_per_atom": -2.994, "r2scan_gap_ev": 4.784, "hse06_gap_ev": 5.872, "relaxation": {"converged": true, "steps": 6, "energy_change_ev": -0.098, "largest_force_left_ev_per_angstrom": 0.037}, "structure_from_the_learned_potential": {"cubic_cell_side_angstrom": 10.608, "positions_angstrom": {"Al": [[5.074, 5.84, 7.955], [3.57, 3.319, 9.169], [6.107, 5.512, 5.421]], "O": [[2.998, 2.02, 8.188], [2.098, 3.47, 6.228], [0.146, 5.886, 4.053], [9.585, 6.251, 7.574], [6.191, 9.081, 6.435], [10.314, 0.278, 4.428], [0.879, 2.279, 1.107], [2.907, 3.37, 2.378], [5.871, 1.612, 3.958], [0.031, 0.378, 9.198], [4.965, 6.743, 6.381], [0.426, 4.94, 0.905], [6.867, 2.627, 6.18], [0.329, 7.816, 5.878], [8.675, 4.762, 2.024], [8.939, 3.777, 7.567], [7.839, 0.381, 7.538], [6.234, 2.247, 1.498], [0.369, 8.411, 8.513], [10.419, 3.371, 9.457], [0.948, 4.982, 8.102], [4.428, 8.579, 4.44], [7.876, 4.868, 5.26], [10.403, 9.15, 0.417], [2.164, 6.011, 6.001], [6.059, 7.516, 1.276], [1.798, 1.314, 3.388], [4.253, 1.942, 5.887], [6.254, 4.858, 0.737], [7.725, 9.23, 0.472], [5.114, 3.126, 9.812], [3.592, 4.804, 7.955], [8.722, 8.579, 7.025], [6.124, 10.217, 2.249], [7.969, 10.027, 4.974], [3.902, 6.103, 1.133], [6.458, 4.96, 7.248], [1.771, 0.929, 6.021], [5.249, 4.156, 4.777], [9.256, 7.063, 1.355], [8.212, 1.008, 2.891], [3.144, 9.004, 2.061], [7.7, 2.828, 10.086], [4.826, 9.597, 0.154], [2.001, 9.569, 4.391], [6.598, 7.043, 4.591], [2.366, 3.875, 10.268], [9.173, 5.461, 9.852], [2.185, 9.545, 10.183], [5.32, 6.513, 9.488], [9.107, 9.127, 2.778], [2.263, 7.182, 3.762], [3.139, 0.873, 1.166]], "Si": [[8.922, 10.447, 3.768], [2.803, 2.039, 6.605], [6.147, 9.128, 1.02], [5.539, 2.605, 5.17], [6.359, 3.279, 0.219], [2.157, 4.828, 7.076], [1.147, 6.738, 4.969], [5.359, 6.214, 0.482], [3.037, 8.644, 3.616], [2.249, 1.969, 2.004], [7.699, 9.751, 6.558], [9.095, 8.694, 1.192], [5.544, 8.005, 5.447], [7.641, 3.985, 6.62], [1.302, 0.387, 4.578], [6.596, 1.151, 2.601], [9.933, 4.867, 8.484], [3.301, 9.926, 0.699], [9.425, 5.48, 0.823], [10.077, 7.765, 7.301], [0.611, 9.581, 9.662], [0.867, 3.519, 0.059]], "Y": [[8.949, 1.652, 8.868], [8.626, 6.153, 3.614], [2.333, 5.351, 2.182]]}}, "structure_relaxed_by_dft": {"cubic_cell_side_angstrom": 10.608, "positions_angstrom": {"Al": [[5.068, 5.851, 7.974], [3.552, 3.332, 9.189], [6.094, 5.516, 5.431]], "O": [[2.921, 2.064, 8.197], [2.107, 3.49, 6.175], [0.18, 5.859, 4.055], [9.579, 6.23, 7.539], [6.204, 9.073, 6.424], [10.321, 0.295, 4.399], [0.91, 2.281, 1.077], [2.986, 3.338, 2.362], [5.866, 1.607, 3.987], [0.025, 0.344, 9.174], [4.967, 6.745, 6.382], [0.42, 4.945, 0.911], [6.853, 2.638, 6.211], [0.32, 7.798, 5.864], [8.7, 4.751, 2.039], [8.928, 3.765, 7.583], [7.852, 0.36, 7.534], [6.184, 2.238, 1.506], [0.365, 8.376, 8.514], [10.412, 3.382, 9.465], [0.946, 4.968, 8.081], [4.43, 8.585, 4.43], [7.865, 4.863, 5.28], [10.391, 9.128, 0.402], [2.188, 6.028, 5.989], [6.065, 7.527, 1.29], [1.83, 1.304, 3.352], [4.244, 1.934, 5.926], [6.279, 4.864, 0.756], [7.718, 9.245, 0.484], [5.099, 3.174, 9.825], [3.585, 4.806, 7.948], [8.731, 8.567, 7.002], [6.099, 10.213, 2.265], [7.981, 10.021, 4.961], [3.929, 6.11, 1.172], [6.448, 4.974, 7.259], [1.746, 0.961, 6.009], [5.221, 4.155, 4.811], [9.22, 7.053, 1.383], [8.195, 1.008, 2.877], [3.149, 9.028, 2.061], [7.681, 2.804, 10.108], [4.83, 9.582, 0.142], [2.01, 9.581, 4.412], [6.581, 7.031, 4.571], [2.376, 3.925, 10.312], [9.173, 5.495, 9.846], [2.182, 9.535, 10.179], [5.313, 6.51, 9.515], [9.127, 9.13, 2.774], [2.26, 7.197, 3.753], [3.162, 0.878, 1.113]], "Si": [[8.921, 10.454, 3.746], [2.779, 2.061, 6.607], [6.143, 9.137, 1.029], [5.521, 2.605, 5.201], [6.345, 3.278, 0.235], [2.164, 4.832, 7.058], [1.163, 6.744, 4.963], [5.382, 6.215, 0.504], [3.033, 8.656, 3.617], [2.279, 1.966, 1.964], [7.713, 9.746, 6.549], [9.089, 8.688, 1.19], [5.547, 8.0, 5.436], [7.624, 3.992, 6.644], [1.311, 0.413, 4.558], [6.574, 1.152, 2.613], [9.93, 4.868, 8.482], [3.31, 9.924, 0.679], [9.426, 5.487, 0.827], [10.079, 7.749, 7.296], [0.608, 9.562, 9.651], [0.87, 3.535, 0.053]], "Y": [[8.942, 1.636, 8.867], [8.671, 6.113, 3.638], [2.363, 5.295, 2.16]]}}, "run_times": ["a learned potential's quench at 7 K/ps in LAMMPS, 4 melts to a run, 4 runs (400 to 402 atoms): 3,350 to 5,292 s each on 4 vCPUs (AMD EPYC, Intel Xeon).", "a learned potential's quench of 6 small cells in LAMMPS (79 atoms): 256 s on 4 vCPUs (AMD EPYC).", "r²SCAN relaxation, 6 runs (79 to 81 atoms): 33 to 107 s each on 16 vCPUs (AMD EPYC).", "r²SCAN single point, 6 runs (79 to 81 atoms): 7 to 21 s each on 16 vCPUs (AMD EPYC, Intel Xeon).", "HSE06 single point, 6 runs (79 to 81 atoms): 12 to 33 s each on 16 vCPUs (AMD EPYC, Intel Xeon)."]}